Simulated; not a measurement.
{"film": "amorphous In–Ga–Sn oxide (In:Ga:Sn = 4:1:1)", "defect": "an oxygen vacancy", "series": "Oxygen vacancies in amorphous In–Ga–Sn oxide (In:Ga:Sn = 4:1:1), from site to site", "method": "Plane-wave PAW DFT in our DFT code, at the one k-point (¼, ¼, ¼) and at the film's own fixed lattice. r²SCAN found the structures, with the middle of a smooth cutoff at 330 eV in the searches and then at 540 eV. HSE06, DD-PBE0 and HISS are single points at those structures, at 510 eV. DD-PBE0 has 1/ε∞ = 0.254 of exact exchange, by the film's calculated ε∞, and HISS is a double range-separated hybrid. An even number of electrons was relaxed without spin, and then tested for a lower magnetic state in r²SCAN, but in the hybrids only at saddles with a narrow gap. \"HSE06, relaxed\" is no single point, but has each structure converged again in HSE06. At each charge DFT relaxed starting structures about the site, and for a full shell that stayed there a learned potential proposed more. The lowest form at the site was taken, which needn't be the lowest in the cell. Where hops were searched, it then settled, step by step, into any lower minimum that it reaches with its electrons kept, either over less than 0.2 eV or, if that minimum is no hop away, by a way no higher than its lowest hop. Values are for the settled form unless they say otherwise. A vacancy lies at that O site of the perfect film which is left over when all O are matched to those by the least movement, so it can move while trapped electrons stay on some of the same metals. An ionised one often settles at another site, and its main level then includes that move. Annealing, which wasn't done, would let an ionised one find lower sites and the glass close up further about it, and so raise its levels. Where no other start held two electrons, some moved metals or an O by 1 to 3 Å to make room for them, and how fast such a form arises is unknown. A hop moves an O or H by over 1.5 Å to another site, or changes what an H is bonded to. It keeps any trapped electrons at every minimum and saddle on its way, and in r²SCAN has a barrier back of at least 0.15 eV. Its barrier is r²SCAN's highest saddle over the start, with no zero-point energy or correction for images. Where it has several, those within 0.1 eV of that one were tested too, and some lower ones, as where its prefactor is large. Its rate adds the waiting time over any of them that lengthens the wait by a quarter or more in some method. An untested one may still be the slowest. A rate is along that one way, and counts no time in any minimum but the start. A hop's end may fall further. A single hop may be undone, so these aren't the activation energies of diffusion. Climbing-image nudged elastic bands (NEBs) ran towards the likeliest neighbouring minima. A saddle was sought at each hump, and any that converged was relaxed down both sides, until saddles, or NEBs with no hump, joined the two ends, or a few rounds had run. The lowest hops found are given, with each sort of end in turn. Rates are from harmonic transition-state theory with quantum modes and no thermal expansion, times Skodje and Truhlar's tunnelling factor for a parabolic barrier. A prefactor is one saddle's rate divided by exp(−barrier/kT), so it includes the zero-point energy, which the barrier leaves out. Every method's rate has r²SCAN's prefactor, in which any other mode within 15 cm⁻¹ of zero counts as 15. The modes are the whole cell's, at the lower cutoff. Structures and charges are r²SCAN's. A metal counts as bonded to O and to H within 2.65 and 2.45 Å for In, 2.35 and 2.2 Å for Ga and 2.6 and 2.35 Å for Sn. A bond to O is broken or made if it passes that by 0.15 Å on both sides. Coordinates are in Å from the O, the vacant site, the H or the middle of two H.", "film's_making": "The film is modelled by 6 cubic and periodic cells of 155 atoms, with no surface and no hydrogen of their own. They're fully oxidised (In at +3, Ga at +3, Sn at +4), so no cation dopes them, and they have no carriers. A learned potential cooled each from a melt, at 30 K/ps from 1,900 to 700 K, at no pressure. Its cations began mixed at random, and cells so small can't show whether they would separate. r²SCAN relaxed the cells to zero pressure, though a cube keeps a shear stress, mostly of 1 to 2 GPa, and aged them: it put a vacancy (neutral, and +2) or a proton at each O, or a hydride beside each metal atom, relaxed, undid that and relaxed again, and kept forms that were over 0.04 eV lower with no O–O or metal–metal bond. A wider search can still find lower ones. A sputtered or ALD film isn't made so, and its structure may differ.", "known_errors": "A random sample of defects was repeated, across some tens of amorphous oxides of In or Sn with various other cations. At the same structures, 55 r²SCAN barriers differed in VASP by 0.04 eV (root mean square; 5% of their mean). Against the RPA at the same structures, 227 barriers differed by 14% of their mean in r²SCAN, 8% in HSE06, 7% in DD-PBE0 and 18% in HISS (root mean squares). On average r²SCAN's were 7% lower, and HISS's 7% higher. The following tests are of the same methods in amorphous In–Ga–Zn oxides, and not in this film. At 34 sites r²SCAN's search was repeated with twice the effort and another seed. Of their 50 lowest barriers, 37 stayed within 0.05 eV. The rest moved by a median of 24%, and three several-fold, mostly as the defect began in another form. At the full cutoff and with opposite finite differences, 12 hops' r²SCAN prefactors moved by 0.08 of a decade (root mean square; 20%), but the harmonic approximation itself wasn't tested. Converged again in cells eight times as large, in r²SCAN at the lower cutoff, 61 barriers moved by 0.10 eV (root mean square; 12% of their mean), and most where the defect rearranges the film widely. Nine more had saddles whose filled level lay over r²SCAN's conduction edge or within 0.3 eV of it, and at least four of those ionised. Even with their electrons kept at the defect, the nine fell by 25% on average (17% in HSE06 at those structures), and two by over 75%. ", "lab_check": "Nothing that this method gives for defects in this film has been checked against measurements. Against six measured amorphous oxides with Sn or Mg, HSE06's gaps were on average 31% too narrow, and HISS's and DD-PBE0's 12 and 15% off (root mean squares). What follows is of the same method in oxides of In, Ga and Zn alone. We found no measured barrier or rate that is known to be this defect's, so these values are unchecked. Models of films' anneals and transistors' drift that were built on like calculations have missed their tests against measurements.", "cell": {"atoms": "In40 Ga10 Sn10 O95", "side_Å": 12.66, "film's_density_g/cm³": 6.61}, "site": "cell 5, site 152 (In3Sn), an O that was chosen at random, apart from its cell's others", "charges": [{"charge": "+2", "start": {"vacant_O_site_in_the_perfect_film": {"its_metals_(and_how_many_O_each_has)": "In at 2.17 Å (6 O), In at 2.20 Å (6 O), In at 2.28 Å (5 O), Sn at 2.29 Å (6 O)", "Bader_charge_e": -1.29, "electron's_potential_energy_over_the_mean_at_O_eV": 0.08}}, "search": "13 relaxations at neighbouring places, 28 NEBs and 29 saddles", "hops": [{"hop": "the vacancy moves", "saddles_on_the_way": 2, "at_the_highest": "a rearrangement on the way", "film's_change": {"furthest_move": "O by 2.11 Å", "move_over_0.5_Å": "4 O and 2 In", "bonds_broken": "6 In–O and 1 Ga–O", "bonds_made": "4 In–O and 1 Sn–O"}, "saddle": {"its_unstable_mode_moves_most": "O", "moving_O's_metals": "In at 2.10 Å (6 O), In at 2.11 Å (6 O)", "atoms_within_3.5_Å_of_the_moving_O_xyz": "O 0.00 0.00 0.00; In -0.98 -1.85 -0.16; In -1.66 1.19 -0.54; O -1.98 -0.66 -1.69; O -1.63 -1.39 1.97; In 1.33 0.03 -2.59; O -1.97 1.48 1.57; In 2.26 -1.83 0.33; O 1.55 -1.90 -1.71; O 2.86 0.00 0.92; Sn -0.92 0.27 2.85; O -0.30 3.01 -0.06; O 0.55 -2.79 1.13; O -0.11 1.64 -2.78; Ga 0.67 2.85 -1.64; O 2.19 1.89 -1.72; O 0.73 1.47 3.03", "imaginary_wavenumber_cm⁻¹": 110}, "end": {"metals_about_the_emptied_site": "In2Ga"}, "end_over_the_start_eV": {"r²SCAN": 0.14, "HSE06": 0.14, "DD-PBE0": 0.14, "HISS": 0.13, "HSE06, relaxed": 0.11}, "barrier_eV": {"r²SCAN": 0.57, "HSE06": 0.63, "DD-PBE0": 0.63, "HISS": 0.67, "HSE06, relaxed": 0.6}, "barrier's_range_across_methods": {"eV": 0.1, "percent_of_their_mean": 16}, "zero-point_change_eV": -0.01, "other_saddles_that_slow_it": [{"over_r²SCAN's_highest_eV": {"r²SCAN": 0.0, "HSE06": 0.03, "DD-PBE0": 0.03, "HISS": 0.09}, "imaginary_wavenumber_cm⁻¹": 117, "zero-point_change_eV": -0.04, "prefactor_THz": {"100 °C": 66.0, "250 °C": 59.0, "400 °C": 57.0}}], "rates": {"100 °C": {"prefactor_THz": 14.0, "log10_of_the_rate_per_second": {"r²SCAN": 5.3, "HSE06": 4.4, "DD-PBE0": 4.4, "HISS": 3.3, "HSE06, relaxed": 4.8}, "range_in_decades": 2.0}, "250 °C": {"prefactor_THz": 14.0, "log10_of_the_rate_per_second": {"r²SCAN": 7.6, "HSE06": 6.9, "DD-PBE0": 6.9, "HISS": 6.2, "HSE06, relaxed": 7.2}, "range_in_decades": 1.4}, "400 °C": {"prefactor_THz": 14.0, "log10_of_the_rate_per_second": {"r²SCAN": 8.8, "HSE06": 8.3, "DD-PBE0": 8.3, "HISS": 7.7, "HSE06, relaxed": 8.5}, "range_in_decades": 1.0}}, "notes": ["Its rates count the other saddle given too, while the barrier and the prefactor beside them are those of r²SCAN's highest alone. A height over it is from single points at both saddles, as the search left them, with spin tested only at a narrow gap. Relaxed HSE06 takes HSE06's."]}, {"hop": "the vacancy moves", "saddles_on_the_way": 2, "at_the_highest": "a rearrangement on the way", "film's_change": {"furthest_move": "O by 2.02 Å", "move_over_0.5_Å": "9 O and 1 In", "bonds_broken": "9 In–O and 1 Ga–O", "bonds_made": "6 In–O, 1 Ga–O and 1 Sn–O"}, "saddle": {"its_unstable_mode_moves_most": "O", "moving_O's_metals": "In at 2.13 Å (6 O), In at 2.18 Å (6 O), In at 2.19 Å (6 O)", "atoms_within_3.5_Å_of_the_moving_O_xyz": "O 0.00 0.00 0.00; In -0.05 1.68 1.31; In -1.86 -0.80 -0.81; In 1.42 0.56 -1.57; In 1.40 -1.29 1.93; O 2.06 1.83 0.19; O 1.75 -1.53 -1.86; O -1.91 0.94 -2.19; O 1.41 0.81 2.68; O -2.72 -1.28 1.03; O -2.33 1.60 1.60; O -1.09 -2.97 -0.84; O -0.11 -2.64 2.08; O -0.46 3.37 0.16", "imaginary_wavenumber_cm⁻¹": 66}, "end": {"metals_about_the_emptied_site": "In3Ga"}, "end_over_the_start_eV": {"r²SCAN": -0.25, "HSE06": -0.34, "DD-PBE0": -0.34, "HISS": -0.46, "HSE06, relaxed": -0.35}, "barrier_eV": {"r²SCAN": 1.01, "HSE06": 1.04, "DD-PBE0": 1.05, "HISS": 1.1, "HSE06, relaxed": 1.01}, "barrier's_range_across_methods": {"eV": 0.09, "percent_of_their_mean": 9}, "zero-point_change_eV": -0.01, "other_saddles_that_slow_it": [{"over_r²SCAN's_highest_eV": {"r²SCAN": -0.07, "HSE06": -0.17, "DD-PBE0": -0.17, "HISS": -0.3}, "imaginary_wavenumber_cm⁻¹": 124, "zero-point_change_eV": 0.02, "prefactor_THz": {"100 °C": 5.4, "250 °C": 6.6, "400 °C": 7.2}}], "rates": {"100 °C": {"prefactor_THz": 32.0, "log10_of_the_rate_per_second": {"r²SCAN": -0.4, "HSE06": -0.6, "DD-PBE0": -0.6, "HISS": -1.4, "HSE06, relaxed": -0.2}, "range_in_decades": 1.2}, "250 °C": {"prefactor_THz": 32.0, "log10_of_the_rate_per_second": {"r²SCAN": 3.4, "HSE06": 3.4, "DD-PBE0": 3.4, "HISS": 2.9, "HSE06, relaxed": 3.7}, "range_in_decades": 0.8}, "400 °C": {"prefactor_THz": 32.0, "log10_of_the_rate_per_second": {"r²SCAN": 5.5, "HSE06": 5.6, "DD-PBE0": 5.6, "HISS": 5.2, "HSE06, relaxed": 5.9}, "range_in_decades": 0.6}}, "notes": ["Its rates count the other saddle given too, while the barrier and the prefactor beside them are those of r²SCAN's highest alone. A height over it is from single points at both saddles, as the search left them, with spin tested only at a narrow gap. Relaxed HSE06 takes HSE06's."]}, {"hop": "the vacancy moves", "saddles_on_the_way": 3, "at_the_highest": "a rearrangement on the way", "film's_change": {"furthest_move": "O by 2.63 Å", "move_over_0.5_Å": "28 O, 2 Sn, 7 In and 5 Ga", "bonds_broken": "15 In–O, 4 Ga–O and 1 Sn–O", "bonds_made": "9 In–O, 4 Ga–O and 1 Sn–O"}, "saddle": {"its_unstable_mode_moves_most": "O", "moving_O's_metals": "Sn at 2.04 Å (6 O), In at 2.07 Å (5 O), In at 2.64 Å (6 O)", "atoms_within_3.5_Å_of_the_moving_O_xyz": "O 0.00 0.00 0.00; Sn 1.17 1.46 0.81; In 0.44 -0.83 -1.84; O -0.69 2.47 0.46; In -2.31 1.17 0.50; O 0.47 0.54 2.58; O -1.60 -0.57 -2.39; O 2.13 1.94 -0.91; O 1.90 -2.10 -1.07; Ga 0.76 -1.27 2.66; O -0.25 -2.56 1.87; O 0.55 0.89 -3.10", "imaginary_wavenumber_cm⁻¹": 59}, "end": {"metals_about_the_emptied_site": "InGaSn"}, "end_over_the_start_eV": {"r²SCAN": -0.02, "HSE06": -0.17, "DD-PBE0": -0.17, "HISS": -0.32, "HSE06, relaxed": -0.25}, "barrier_eV": {"r²SCAN": 1.08, "HSE06": 1.01, "DD-PBE0": 1.02, "HISS": 0.98, "HSE06, relaxed": 0.97}, "barrier's_range_across_methods": {"eV": 0.11, "percent_of_their_mean": 11}, "zero-point_change_eV": 0.03, "other_saddles_that_slow_it": [{"over_r²SCAN's_highest_eV": {"r²SCAN": -0.06, "HSE06": 0.03, "DD-PBE0": 0.03, "HISS": 0.13}, "imaginary_wavenumber_cm⁻¹": 66, "zero-point_change_eV": -0.01, "prefactor_THz": {"100 °C": 32.0, "250 °C": 32.0, "400 °C": 32.0}}], "rates": {"100 °C": {"prefactor_THz": 4.8, "log10_of_the_rate_per_second": {"r²SCAN": -1.9, "HSE06": -1.1, "DD-PBE0": -1.2, "HISS": -1.5, "HSE06, relaxed": -0.6}, "range_in_decades": 1.3}, "250 °C": {"prefactor_THz": 6.1, "log10_of_the_rate_per_second": {"r²SCAN": 2.4, "HSE06": 2.9, "DD-PBE0": 2.9, "HISS": 2.7, "HSE06, relaxed": 3.3}, "range_in_decades": 0.9}, "400 °C": {"prefactor_THz": 6.8, "log10_of_the_rate_per_second": {"r²SCAN": 4.7, "HSE06": 5.1, "DD-PBE0": 5.1, "HISS": 5.0, "HSE06, relaxed": 5.4}, "range_in_decades": 0.7}}, "notes": ["Its rates count the other saddle given too, while the barrier and the prefactor beside them are those of r²SCAN's highest alone. A height over it is from single points at both saddles, as the search left them, with spin tested only at a narrow gap. Relaxed HSE06 takes HSE06's."]}]}], "note_on_the_runs": "A run of rough relaxations has up to four, with the time of all and the steps of the longest.", "run_times": ["rough r²SCAN relaxations of a search, in our DFT code, 4 runs (154 atoms): 196 to 514 s each on 4 vCPUs (AMD EPYC, Intel Xeon).", "rough r²SCAN bands, with their saddles and descents, in our DFT code, 28 runs (154 atoms): 154 to 2,408 s each on 4 vCPUs (AMD EPYC, Intel Xeon).", "r²SCAN saddle search and single point, in our DFT code, 3 runs (154 atoms): 259 to 786 s each on 8 vCPUs (AMD EPYC, Intel Xeon).", "single points in HSE06, DD-PBE0, HISS, with the search for lower states, in our DFT code, 6 runs (154 atoms): 37 to 68 s each on one H100.", "HSE06 saddle search and single point, in our DFT code, 3 runs (154 atoms): 29 to 43 s each on one H100.", "r²SCAN relaxation and single point, in our DFT code, 3 runs (154 atoms): 216 to 260 s each on 8 vCPUs (AMD EPYC).", "HSE06 relaxation and single point, in our DFT code, 3 runs (154 atoms): 22 to 23 s each on one H100.", "the whole cell's rough r²SCAN force constants, by finite differences, in our DFT code, 7 runs (154 atoms): 155 to 214 s each on one H100.", "single points in r²SCAN, HSE06, DD-PBE0, HISS, with the search for lower states, in our DFT code, 6 runs (154 atoms): 38 to 57 s each on one H100."]}